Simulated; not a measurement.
{"reaction": "IrCl(CO)3 + HCl → IrHCl2(CO)3", "what": "Oxidative addition in the gas: the metal inserts into the Cl–H bond of HCl.", "about": "One reaction of two uncharged molecules in the gas. The first is a precursor for atomic layer or chemical vapour deposition, a fragment of one or the product of its earlier exchanges, and the other a co-reactant, etchant, by-product or radical that it may meet. Such reactions run where doses overlap, and are only analogues of those on a surface. The reaction was listed by rule, so the same pair may react faster in another way, and its molecules may never have been made. Each is taken as a monomer, though some, such as BH3 and many of Al's, dimerise. Formulas show which atoms are joined, and no multiple bonds.", "method": {"program": "PySCF 2.15.1, in Gaussian basis sets with density fitting. Elements beyond Kr have scalar-relativistic core potentials, and lighter ones no relativity.", "search": "The learned potential OrbMol-v2 searched each molecule's shapes, conformers and spins. It sought the path from random guesses with the bonds half made, and by drawing the free molecules together, and followed each saddle down on both sides. Isomers of one complex are taken to interconvert freely.", "structures": "The lowest few forms of each molecule and the lowest path's saddles were relaxed in ωB97X-D3(BJ), in def2-TZVP with def2-SVP on C and H. So were that path's intermediates, and the reactants' complex and the deepest one where the potential binds them by over 34 kJ/mol, in one whole spin. That functional also gave the harmonic vibrations (by finite differences), the dipoles, the Mayer bond orders and the Hirshfeld charges, whose free atoms are spherical, spin-restricted Hartree–Fock ones.", "energies": "Single points on those structures in def2-TZVPD, with no counterpoise correction. ωB97M-V is the main method, and each molecule has the spin that is lowest in it. Open shells are unrestricted, and so is a singlet saddle, pair's complex or molecule with a partly filled d shell, where ωB97X-D3(BJ) finds that lower. Those states were tested for stability only in that functional, from which the others start. The d⁰ molecules of Cr, Ru and Os were tested too, unless a doubt says otherwise, but are taken as open shells only where all four functionals prefer that by 8 kJ/mol or more, since exact exchange favours it. Other singlet molecules are restricted and untested. r²SCAN has no exact exchange, and usually puts barriers too low. Spin–orbit coupling is left out, but for the levels of free O, OH and halogen atoms, which are from separate first-order PBE0 runs in our DFT code.", "CCSD(T)": "On restricted Hartree–Fock orbitals with a frozen core, in def2-TZVPP, plus MP2's change on going to def2-QZVPP. It isn't extrapolated to a complete basis. Transition metals' outer s and p shells, and the d shells of Ga to Br and In to I, are correlated in these valence bases with no counterpoise correction, which overbinds their saddles and complexes (by up to 26 kJ/mol, or 39%, in a few tests in MP2).", "thermal_terms": "Ideal gases at 1 bar, of rigid rotors with unscaled harmonic vibrations, each in one conformer. The entropy of modes under about 100 cm⁻¹ is damped by Grimme's formula. All the methods share these terms.", "rates": "Transition-state theory from the free reactants over each saddle, with Eckart's tunnelling. That is in series with their meeting, as hard spheres 5 Å across, and with the products' parting, by detailed balance with such a meeting (or for a single product, with its falling apart at kT/h). They're forward rates, in the limit of high pressure, with any complex in a steady state. An error of 10 kJ/mol changes one eightfold at 300 °C. The shared entropies' error can be tenfold too, and isn't in the spread."}, "known_errors": ["Against measurements on small molecules, ωB97M-V missed three of our five marks. Its reaction enthalpies are off by 7 kJ/mol on average (8%) in 27 cases with no transition metal, which passed, and by 20 (24%) in 14 with one, which missed. Its 16 rates of abstraction are off threefold on average, which passed. Its 12 other rates are off twentyfold, and their changes between like cases by 106%, which missed. The worst are its only two of transition metals: Ti(NMe2)4 with NH3 is ten million times too slow, for no known reason, and Fe(CO)4 with H2, which changes spin, 20,000 times too fast. Its 20 activation energies are off by 7 kJ/mol (42%), which missed. In that order CCSD(T), which lacks that Ti case, is off by 6%, 16%, elevenfold, eightfold and 21%. Four more cases have no calculated rate. Nearly all the rates are of silanes and germanes, and none is of Mo, W, Ru, Rh or Ir, nor of an exchange between centres, a silylation, an addition to an oxo or a transfer of O.", "In 47 random cases with a rate, most of them small, a separate search from other random starts gave one over ten times higher in 1 (2%), by 300,000 times, and over ten times lower in 2.", "DFT refines only the potential's lowest saddle for a stage, unless that fails. "], "molecules": {"IrCl(CO)3": {"spin": "singlet", "charges_e": ["Ir -0.00"], "dipole_D": 2.78, "symmetry_number": 2}, "HCl": {"spin": "singlet", "reacting_bonds": ["Cl–H 1.28 Å, order 0.99"], "charges_e": ["Cl -0.13"], "dipole_D": 1.26, "symmetry_number": 1}, "IrHCl2(CO)3": {"spin": "singlet", "reacting_bonds": ["Ir–Cl 2.43 Å, order 0.61", "Ir–H 1.59 Å, order 0.79"], "charges_e": ["Ir +0.15"], "dipole_D": 5.4, "symmetry_number": 1}}, "the_parted_bond_in_the_product": "Cl–H 4.02 Å, order 0.12", "reaction_enthalpy_at_298_K_kJ_mol": {"ωB97M-V": -28.0, "PW6B95-D3(BJ)": -11.3, "PBE0-D3(BJ)": -20.0, "r²SCAN-D4": -24.4, "CCSD(T)": -21.6, "range": "16.7 kJ/mol, 79% of their mean size", "signs": "agree"}, "of_which_zero_point_kJ_mol": 10.4, "reaction_entropy_at_298_K_J_mol_K": -146.0, "ωB97M-V_reaction_free_energy_at_1_bar_kJ_mol": {"100 °C": 26.8, "200 °C": 41.7, "300 °C": 56.7, "400 °C": 71.6}, "paths": [{"whole_spin": "singlet", "tries": 192, "path": "The lowest found. A lower one may exist.", "stages": [{"saddle_between": "the reactants' complex and the product, by descents in DFT", "imaginary_mode_cm-1": "682i", "enthalpy_over_the_free_reactants_at_298_K_kJ_mol": {"ωB97M-V": 84.9, "PW6B95-D3(BJ)": 88.2, "PBE0-D3(BJ)": 74.8, "r²SCAN-D4": 63.0, "CCSD(T)": 84.8, "range": "25.2 kJ/mol, 32% of their mean size", "signs": "agree"}, "of_which_zero_point_kJ_mol": 1.3, "entropy_at_298_K_J_mol_K": -144.0, "parting": ["Cl–H 1.65 Å, order 0.42"], "forming": ["Ir–Cl 2.59 Å, order 0.41", "Ir–H 1.65 Å, order 0.53"], "charge_on_the_first_reactants_atoms_e": 0.16, "structure_Å": "Ir 0.00 0.00 0.00; C -0.59 -0.97 1.60; O -0.96 -1.49 2.53; C 0.35 1.10 -1.59; O 0.51 1.77 -2.48; C 0.62 -1.55 -0.83; O 0.98 -2.51 -1.34; Cl -2.12 1.12 0.10; Cl 1.09 1.81 1.50; H 1.44 0.41 0.69"}]}], "rates": {"°C": [100, 200, 300, 400], "log10_rate_constant_cm3_per_molecule_and_s": {"ωB97M-V": [-25.7, -23.1, -21.4, -20.1], "PW6B95-D3(BJ)": [-26.2, -23.5, -21.7, -20.4], "PBE0-D3(BJ)": [-24.3, -22.0, -20.5, -19.3], "r²SCAN-D4": [-22.7, -20.7, -19.4, -18.4], "CCSD(T)": [-25.7, -23.1, -21.4, -20.1], "range": [3.5, 2.8, 2.3, 2.0]}, "ωB97M-V_log10_chance_per_collision": [-16.3, -13.8, -12.1, -10.9], "ωB97M-V_limited_at_300_°C_by": "a saddle", "ωB97M-V_tunnelling_factor_at_the_highest_saddle": [1.4, 1.2, 1.1, 1.1]}, "doubts": ["A single product has to lose its energy in collisions, so at a reactor's low pressure the rate can be far lower, or the product may fall apart in another way."], "run_times": ["search over shapes, conformers and spins, with the learned potential OrbMol-v2, 3 runs (2 to 10 atoms): 10 to 56 s each on 4 vCPUs (AMD EPYC).", "ωB97X-D3(BJ) relaxations and vibrations, and single points in four functionals, in PySCF (8 atoms): 3,676 s on 16 vCPUs (Intel Xeon).", "ωB97X-D3(BJ) relaxations and vibrations, and single points in four functionals, in PySCF (2 atoms): 8 s on 4 vCPUs (AMD EPYC).", "ωB97X-D3(BJ) relaxations and vibrations, and single points in four functionals, in PySCF (10 atoms): 2,549 s on 8 vCPUs (AMD EPYC).", "search for a reaction's path, with the learned potential OrbMol-v2, 2 runs (10 atoms): 152 to 495 s each on 16 vCPUs (AMD EPYC, Intel Xeon).", "ωB97X-D3(BJ) saddle search and vibrations, and single points in four functionals, in PySCF (10 atoms): 2,113 s on 8 vCPUs (Intel Xeon).", "CCSD(T) in a triple-zeta basis, and MP2 in that and a quadruple-zeta one, in PySCF, 3 runs (8 to 10 atoms): 1,254 to 2,158 s each on 16 vCPUs (AMD EPYC).", "CCSD(T) in a triple-zeta basis, and MP2 in that and a quadruple-zeta one, in PySCF (2 atoms): 4 s on 4 vCPUs (AMD EPYC)."]}